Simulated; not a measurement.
{"material": "P4₂/mnm CoF₂(100) on P4₁2₁2 TeO₂(100)", "family": "junctions of semiconductors and insulators", "design": {"substrate": "TeO2", "film": "CoF2", "fit": 1}, "method": "One abrupt interface between two stoichiometric slabs in vacuum, at 0 K, with the film strained to the substrate. Indices are on the axes of each space group's standard setting. Each crystal was relaxed beforehand in r²SCAN+rVV10 in VASP. The learned potential PET-MAD ranked its faces and endings, and with D3 chose the arrangement, and but for magnetic metals and some other magnets set the film's thinning and inner displacements and each slab's far face, which DFT holds as they are. r²SCAN+rVV10 in our DFT code (PAW, 480 eV, dipole correction) relaxed up to 6 Å on each side of the interface, and the same atoms of each slab alone, for up to three pairs of endings. The values are those of the pair with the highest work of separation less the cost of its two cuts, which is the potential's less what the bare slabs gain in DFT. Band edges are those of the unstrained bulk crystals in HSE06, plus any spin–orbit shift from r²SCAN in VASP, lined up by the atoms' potentials in each slab's middle, and followed to the interface along any field there.", "check_against_measurements": {"summary": "The valence offsets were compared with published measurements on 103 pairs, whatever face was measured, and the conduction offsets on 40, many of them derived from measured gaps. They were 0.91 and 0.93 eV off (root mean square). Half of the valence offsets were within 0.38 eV, but 19 missed by over 1 eV, and the worst by 3.9 eV. Sorted afterwards, those with a face that is said to be made neutral by a partly filled plane, or with a warning of a field, did no better than predicting no change, and those with a gap of over 6 eV were about 1.2 eV off. The work and the dipole are unchecked. About a fifth of the library was added after this comparison: most of its magnets, ordered alloys and semimetals, every crystal of over 24 atoms, and those with Pr, Nd or a noble gas.", "properties": {"valence offset": {"bar": "missed, with a mean error in a change of 0.92 eV, against a bar of 0.35 and 1.76 for predicting no change", "least_change_taken_as_resolved": "0.95 eV"}, "conduction offset": {"bar": "missed, with a mean error in a change of 0.70 eV, against a bar of 0.35 and 1.42 for predicting no change", "least_change_taken_as_resolved": "0.95 eV"}}}, "warnings": ["HSE06 can miss a magnet's gap by over 1 eV. It makes those of iron(III)'s and chromium(III)'s oxides too wide, and those of manganese(II)'s compounds too narrow.", "Nothing tests whether the two crystals would react, or whether this interface could be grown. Other faces, endings or oxygen contents can give very different values."], "caution": "Some of these results are doubtful; see the notes after them.", "substrate": {"formula": "TeO2", "space_group": "P4_12_12", "lattice_lengths_A": [4.776, 4.776, 7.6], "face": "(100)", "cells_in_the_ending": 1, "outer_planes_before_relaxing": "Te, O at 0.5 Å, O₂ at 1.1 Å, O at 1.6 Å", "hse06_gap_eV": 4.13, "r2scan_rvv10_gap_without_spin_orbit_coupling_eV": 3.46, "spin_orbit_coupling_included": true, "bare_ionisation_energy_eV": 6.53, "bare_electron_affinity_eV": 2.41}, "film": {"formula": "CoF2", "space_group": "P4_2/mnm", "lattice_lengths_A": [4.632, 4.632, 3.179], "face": "(100)", "cells_in_the_ending": 1, "outer_planes_before_relaxing": "F, Co at 0.9 Å, F at 1.8 Å, F at 2.3 Å", "note": "The lattice lengths are the unstrained crystal's, and the bare levels the strained film's.", "hse06_gap_eV": 4.97, "r2scan_rvv10_gap_without_spin_orbit_coupling_eV": 1.71, "spin_orbit_coupling_included": false, "bare_ionisation_energy_eV": 8.25, "bare_electron_affinity_eV": 3.28}, "fit": "5 cells of CoF₂(100) on 2 of TeO₂(100), with [010] along [010], in 72.6 Å² and 216 atoms; the film is strained by +3.1% and −4.4% in the plane and +0.8% along its normal", "values": {"valence_offset_eV": -0.48, "conduction_offset_eV": 0.36, "work_of_separation_J_per_m2": 0.31, "shortest_distance_across_A": 2.11, "interface_dipole_eV": 1.23, "alignment": "straddling (type I), with the lower conduction edge in TeO₂ and the higher valence edge in TeO₂"}, "standard_errors": {}, "definitions": {"valence_offset_eV": "The film's valence edge less the substrate's.", "conduction_offset_eV": "The film's conduction edge less the substrate's.", "work_of_separation_J_per_m2": "The energy to part the interface into two relaxed slabs, with the film still strained.", "shortest_distance_across_A": "The shortest distance between an atom of the substrate and one of the film.", "interface_dipole_eV": "How far joining raises the film's levels against the substrate's, from where a common vacuum level puts them."}, "search": ["the learned potential PET-MAD, with D3's dispersion, relaxed 32 placings, and has a work of separation of 0.34 J/m² for this one", "TeO₂ ends, before relaxing and in one cell of its face, in Te, O at 0.5 Å, O₂ at 1.1 Å, O at 1.6 Å", "CoF₂ ends, before relaxing and in one cell of its face, in F, Co at 0.9 Å, F at 1.8 Å, F at 2.3 Å", "the potential has no spin, and was given Zn in place of Co"], "other_endings": [], "bonding": "shortest distance across 2.11 Å (Co–O, the film's atom first); contacts within 1.17 times their covalent radii and 0.7 Å of both atoms' shortest: Co–O 1.4 per nm² at 2.11 Å", "magnetism": ["bulk CoF₂ is antiferromagnetic, with 2.7 µB on Co, which came lowest from 7 collinear starts in VASP's r²SCAN before it was relaxed; longer and non-collinear orders weren't tried, and the real crystal's may differ", "in our DFT code's spheres, which differ from VASP's, its magnetic atoms nearest the interface have 2.5 to 2.6 µB on Co, against 2.5 µB on Co at the bare face; inside the slab they have 2.6 µB on Co", "CoF₂'s cells are counted as magnetic ones, and its slab's moments needn't cancel", "with spins started as in the bulk, the joined cell has 0.0 µB, and its parts 0.0"], "moments_of_the_structures_atoms_bohr_magnetons": [0.0, -0.0, 0.0, -0.0, 0.0, 0.0, 0.0, 0.0, -0.0, 0.0, 0.0, -0.0, 0.0, -0.0, -0.0, 0.0, 0.0, 0.0, -0.0, -0.0, 0.0, 0.0, 0.0, 0.0, -0.0, 0.0, 0.0, 0.0, 0.0, 0.0, 0.0, 0.0, 0.0, 0.0, 0.0, -0.0, 0.0, 0.0, 0.0, 0.0, 0.0, 0.0, 0.0, 0.0, 0.0, -0.0, 0.02, 0.0, 0.0, 0.0, -0.0, 0.0, -0.0, 0.0, -0.0, 0.0, 0.0, -0.0, -0.0, -0.0, 0.0, 0.0, 0.0, -0.0, 0.0, -0.0, 0.0, 0.0, 0.0, 0.0, 0.0, 0.0, -0.0, 0.0, 0.0, 0.0, 0.0, -0.0, 0.0, 0.0, 0.0, 0.0, 0.0, 0.0, 0.0, 0.0, -0.0, 0.0, 0.0, -0.0, 0.0, 0.0, 0.0, 0.0, 0.04, 0.0, -0.1, -2.52, -0.02, 0.03, 2.59, 0.03, -0.03, -2.59, -0.03, 0.03, 2.59, 0.03, -0.03, -2.59, -0.03, 0.03, 2.59, 0.03, -0.03, -2.58, -0.02, 0.03, 2.51, 0.1, -0.1, -2.52, -0.02, 0.03, 2.59, 0.03, -0.03, -2.59, -0.03, 0.03, 2.59, 0.03, -0.03, -2.59, -0.03, 0.03, 2.59, 0.03, -0.03, -2.57, -0.03, 0.01, 2.52, 0.08, -0.1, -2.52, -0.02, 0.03, 2.59, 0.03, -0.03, -2.59, -0.03, 0.03, 2.59, 0.03, -0.03, -2.59, -0.03, 0.03, 2.59, 0.03, -0.03, -2.58, -0.02, 0.02, 2.51, 0.11, -0.1, -2.52, -0.02, 0.03, 2.59, 0.03, -0.03, -2.59, -0.03, 0.03, 2.59, 0.03, -0.03, -2.59, -0.03, 0.03, 2.59, 0.03, -0.03, -2.59, -0.03, 0.04, 2.52, 0.09, -0.1, -2.52, -0.02, 0.03, 2.59, 0.03, -0.03, -2.59, -0.03, 0.03, 2.59, 0.03, -0.03, -2.59, -0.03, 0.03, 2.59, 0.03, -0.03, -2.59, -0.03, 0.01, 2.58, 0.09], "structure": {"cell_A": [[4.776, 0.0, 0.0], [0.0, 15.2, 0.0], [0.0, 0.0, 51.84]], "symbols": "Te O O O O Te Te O O O O Te Te O O O O Te Te O O O O Te Te O O O O Te Te O O O O Te Te O O O O Te Te O O O O Te Te O O O O Te Te O O O O Te Te O O O O Te Te O O O O Te Te O O O O Te Te O O O O Te Te O O O O Te Te O O O O Te F Co F F Co F F Co F F Co F F Co F F Co F F Co F F Co F F Co F F Co F F Co F F Co F F Co F F Co F F Co F F Co F F Co F F Co F F Co F F Co F F Co F F Co F F Co F F Co F F Co F F Co F F Co F F Co F F Co F F Co F F Co F F Co F F Co F F Co F F Co F F Co F F Co F F Co F F Co F F Co F", "substrate_atoms": 96, "positions_from_the_learned_potential_A": [[4.68, 15.11, 6.54], [3.18, 6.4, 6.71], [1.65, 4.14, 7.51], [4.06, 1.51, 7.28], [0.88, 6.99, 8.1], [2.24, 5.55, 8.5], [2.48, 2.03, 8.75], [3.62, 3.41, 9.33], [0.72, 5.25, 9.93], [3.12, 0.58, 9.84], [1.24, 2.41, 10.39], [0.12, 3.82, 11.0], [4.64, 0.01, 11.16], [3.52, 6.19, 11.71], [1.73, 4.29, 12.26], [4.12, 1.41, 12.34], [1.16, 7.11, 12.84], [2.28, 5.7, 13.38], [2.5, 1.9, 13.6], [3.62, 3.31, 14.15], [0.66, 5.21, 14.65], [3.04, 0.49, 14.72], [1.23, 2.39, 15.22], [0.11, 3.8, 15.77], [4.67, 0.0, 15.99], [3.54, 6.19, 16.54], [1.73, 4.29, 17.04], [4.12, 1.41, 17.11], [1.16, 7.11, 17.61], [2.28, 5.7, 18.16], [2.5, 1.9, 18.38], [3.62, 3.31, 18.92], [0.66, 5.21, 19.42], [3.04, 0.49, 19.5], [1.26, 2.39, 20.02], [0.14, 3.81, 20.6], [4.7, 0.0, 20.74], [3.4, 6.24, 21.36], [1.67, 4.32, 21.91], [4.15, 1.45, 21.81], [0.99, 7.06, 22.53], [2.26, 5.76, 23.05], [2.48, 1.63, 23.15], [3.67, 3.11, 23.8], [0.8, 4.98, 24.51], [3.11, 0.13, 24.02], [1.34, 2.03, 24.84], [0.12, 3.41, 25.24], [4.68, 7.51, 6.54], [3.18, 14.0, 6.71], [1.65, 11.74, 7.51], [4.06, 9.11, 7.28], [0.88, 14.59, 8.1], [2.24, 13.15, 8.5], [2.48, 9.63, 8.75], [3.62, 11.01, 9.33], [0.72, 12.85, 9.93], [3.12, 8.18, 9.84], [1.24, 10.01, 10.39], [0.12, 11.42, 11.0], [4.64, 7.61, 11.16], [3.52, 13.79, 11.71], [1.73, 11.89, 12.26], [4.12, 9.01, 12.34], [1.16, 14.71, 12.84], [2.28, 13.3, 13.38], [2.5, 9.5, 13.6], [3.62, 10.91, 14.15], [0.66, 12.81, 14.65], [3.04, 8.09, 14.72], [1.23, 9.99, 15.22], [0.11, 11.4, 15.77], [4.67, 7.6, 15.99], [3.54, 13.79, 16.54], [1.73, 11.89, 17.04], [4.12, 9.01, 17.11], [1.16, 14.71, 17.61], [2.28, 13.3, 18.16], [2.5, 9.5, 18.38], [3.62, 10.91, 18.92], [0.66, 12.81, 19.42], [3.04, 8.09, 19.5], [1.24, 9.96, 20.02], [0.17, 11.41, 20.62], [4.61, 7.61, 20.84], [3.54, 13.81, 21.31], [1.7, 11.94, 21.84], [4.04, 9.06, 21.89], [1.15, 14.74, 22.36], [2.35, 13.4, 22.99], [2.44, 9.34, 23.3], [3.72, 10.8, 23.79], [0.71, 12.85, 24.32], [3.02, 7.89, 24.24], [1.39, 10.02, 25.01], [0.08, 11.35, 25.24], [0.58, 14.36, 45.3], [4.77, 0.68, 44.29], [3.7, 14.36, 43.4], [1.37, 0.68, 42.82], [2.35, 14.36, 41.91], [3.3, 0.68, 40.97], [0.9, 14.36, 40.49], [4.74, 0.68, 39.55], [3.82, 14.36, 38.6], [1.43, 0.68, 38.16], [2.35, 14.36, 37.21], [3.27, 0.68, 36.26], [0.89, 14.36, 35.83], [4.74, 0.68, 34.88], [3.82, 14.36, 33.93], [1.43, 0.68, 33.49], [2.35, 14.36, 32.54], [3.28, 0.68, 31.56], [0.93, 14.38, 31.07], [4.7, 0.67, 30.16], [3.75, 14.32, 29.23], [1.25, 0.64, 28.6], [2.41, 14.36, 27.75], [3.16, 0.73, 26.92], [0.58, 2.2, 45.3], [4.77, 3.72, 44.29], [3.7, 2.2, 43.4], [1.37, 3.72, 42.82], [2.35, 2.2, 41.91], [3.3, 3.72, 40.97], [0.9, 2.2, 40.49], [4.74, 3.72, 39.55], [3.82, 2.2, 38.6], [1.43, 3.72, 38.16], [2.35, 2.2, 37.21], [3.27, 3.72, 36.26], [0.89, 2.2, 35.83], [4.74, 3.72, 34.88], [3.82, 2.2, 33.93], [1.43, 3.72, 33.49], [2.35, 2.2, 32.54], [3.26, 3.72, 31.58], [0.92, 2.17, 31.08], [4.73, 3.72, 30.26], [3.77, 2.23, 29.24], [1.3, 3.7, 28.76], [2.32, 2.18, 27.88], [2.6, 3.76, 26.71], [0.58, 5.24, 45.3], [4.77, 6.76, 44.29], [3.7, 5.24, 43.4], [1.37, 6.76, 42.82], [2.35, 5.24, 41.91], [3.3, 6.76, 40.97], [0.9, 5.24, 40.49], [4.74, 6.76, 39.55], [3.82, 5.24, 38.6], [1.43, 6.76, 38.16], [2.35, 5.24, 37.21], [3.27, 6.76, 36.26], [0.89, 5.24, 35.83], [4.74, 6.76, 34.88], [3.82, 5.24, 33.93], [1.43, 6.76, 33.49], [2.35, 5.24, 32.54], [3.29, 6.75, 31.58], [0.93, 5.26, 31.07], [4.72, 6.77, 30.18], [3.78, 5.21, 29.24], [1.25, 6.82, 28.62], [2.3, 5.27, 27.93], [3.05, 6.67, 26.84], [0.58, 8.28, 45.3], [4.77, 9.8, 44.29], [3.7, 8.28, 43.4], [1.37, 9.8, 42.82], [2.35, 8.28, 41.91], [3.3, 9.8, 40.97], [0.9, 8.28, 40.49], [4.74, 9.8, 39.55], [3.82, 8.28, 38.6], [1.43, 9.8, 38.16], [2.35, 8.28, 37.21], [3.27, 9.8, 36.26], [0.89, 8.28, 35.83], [4.74, 9.8, 34.88], [3.82, 8.28, 33.93], [1.43, 9.8, 33.49], [2.35, 8.28, 32.54], [3.3, 9.8, 31.58], [0.94, 8.29, 31.06], [4.74, 9.78, 30.17], [3.73, 8.28, 29.27], [1.28, 9.76, 28.53], [2.47, 8.27, 27.7], [3.32, 9.86, 26.99], [0.58, 11.32, 45.3], [4.77, 12.84, 44.29], [3.7, 11.32, 43.4], [1.37, 12.84, 42.82], [2.35, 11.32, 41.91], [3.3, 12.84, 40.97], [0.9, 11.32, 40.49], [4.74, 12.84, 39.55], [3.82, 11.32, 38.6], [1.43, 12.84, 38.16], [2.35, 11.32, 37.21], [3.27, 12.84, 36.26], [0.89, 11.32, 35.83], [4.74, 12.84, 34.88], [3.82, 11.32, 33.93], [1.43, 12.84, 33.49], [2.35, 11.32, 32.54], [3.29, 12.84, 31.59], [0.98, 11.3, 31.02], [4.76, 12.85, 30.23], [3.8, 11.35, 29.28], [1.31, 12.86, 28.65], [2.37, 11.3, 27.94], [2.83, 12.77, 26.69]], "relaxed_positions_A": [[4.68, 15.11, 6.54], [3.18, 6.4, 6.71], [1.65, 4.14, 7.51], [4.06, 1.51, 7.28], [0.88, 6.99, 8.1], [2.24, 5.55, 8.5], [2.48, 2.03, 8.75], [3.62, 3.41, 9.33], [0.72, 5.25, 9.93], [3.12, 0.58, 9.84], [1.24, 2.41, 10.39], [0.12, 3.82, 11.0], [4.64, 0.01, 11.16], [3.52, 6.19, 11.71], [1.73, 4.29, 12.26], [4.12, 1.41, 12.34], [1.16, 7.11, 12.84], [2.28, 5.7, 13.38], [2.5, 1.9, 13.6], [3.62, 3.31, 14.15], [0.66, 5.21, 14.65], [3.04, 0.49, 14.72], [1.23, 2.39, 15.22], [0.11, 3.8, 15.77], [4.67, 0.0, 15.99], [3.54, 6.19, 16.54], [1.73, 4.29, 17.04], [4.12, 1.41, 17.11], [1.16, 7.11, 17.61], [2.28, 5.7, 18.16], [2.5, 1.9, 18.38], [3.62, 3.31, 18.92], [0.66, 5.21, 19.42], [3.04, 0.49, 19.5], [1.25, 2.39, 20.03], [0.11, 3.8, 20.57], [4.7, 0.0, 20.7], [3.48, 6.18, 21.33], [1.67, 4.32, 21.9], [4.11, 1.41, 21.82], [1.07, 7.13, 22.48], [2.24, 5.75, 23.0], [2.53, 1.6, 23.16], [3.76, 3.06, 23.8], [0.83, 5.01, 24.46], [3.12, 0.11, 24.06], [1.43, 2.08, 24.99], [0.17, 3.45, 25.24], [4.68, 7.51, 6.54], [3.18, 14.0, 6.71], [1.65, 11.74, 7.51], [4.06, 9.11, 7.28], [0.88, 14.59, 8.1], [2.24, 13.15, 8.5], [2.48, 9.63, 8.75], [3.62, 11.01, 9.33], [0.72, 12.85, 9.93], [3.12, 8.18, 9.84], [1.24, 10.01, 10.39], [0.12, 11.42, 11.0], [4.64, 7.61, 11.16], [3.52, 13.79, 11.71], [1.73, 11.89, 12.26], [4.12, 9.01, 12.34], [1.16, 14.71, 12.84], [2.28, 13.3, 13.38], [2.5, 9.5, 13.6], [3.62, 10.91, 14.15], [0.66, 12.81, 14.65], [3.04, 8.09, 14.72], [1.23, 9.99, 15.22], [0.11, 11.4, 15.77], [4.67, 7.6, 15.99], [3.54, 13.79, 16.54], [1.73, 11.89, 17.04], [4.12, 9.01, 17.11], [1.16, 14.71, 17.61], [2.28, 13.3, 18.16], [2.5, 9.5, 18.38], [3.62, 10.91, 18.92], [0.66, 12.81, 19.42], [3.04, 8.09, 19.5], [1.23, 9.95, 20.06], [0.18, 11.42, 20.62], [4.6, 7.58, 20.78], [3.64, 13.78, 21.35], [1.72, 11.98, 21.83], [3.93, 8.98, 21.88], [1.29, 14.82, 22.26], [2.36, 13.42, 22.97], [2.69, 9.41, 23.38], [4.19, 10.63, 23.77], [0.65, 13.1, 24.21], [3.05, 7.99, 24.42], [1.67, 10.73, 25.47], [0.08, 11.66, 25.24], [0.47, 14.42, 45.01], [4.67, 0.74, 43.99], [3.59, 14.42, 43.1], [1.26, 0.74, 42.52], [2.24, 14.42, 41.61], [3.19, 0.74, 40.68], [0.8, 14.42, 40.19], [4.64, 0.74, 39.25], [3.72, 14.42, 38.3], [1.32, 0.74, 37.86], [2.25, 14.42, 36.92], [3.17, 0.74, 35.97], [0.78, 14.42, 35.54], [4.64, 0.74, 34.58], [3.72, 14.42, 33.63], [1.32, 0.74, 33.19], [2.25, 14.42, 32.25], [3.22, 0.75, 31.33], [0.86, 14.44, 30.77], [4.59, 0.75, 29.88], [3.57, 14.41, 29.08], [1.11, 0.76, 28.32], [2.26, 14.47, 27.56], [3.24, 0.78, 26.79], [0.47, 2.26, 45.01], [4.67, 3.78, 43.99], [3.59, 2.26, 43.1], [1.26, 3.78, 42.52], [2.24, 2.26, 41.61], [3.19, 3.78, 40.68], [0.8, 2.26, 40.19], [4.64, 3.78, 39.25], [3.72, 2.26, 38.3], [1.32, 3.78, 37.86], [2.25, 2.26, 36.92], [3.17, 3.78, 35.97], [0.78, 2.26, 35.54], [4.64, 3.78, 34.58], [3.72, 2.26, 33.63], [1.32, 3.78, 33.19], [2.25, 2.26, 32.25], [3.23, 3.78, 31.36], [0.83, 2.24, 30.81], [4.61, 3.77, 29.94], [3.54, 2.3, 29.03], [1.13, 3.76, 28.43], [2.22, 2.24, 27.49], [2.68, 3.91, 26.54], [0.47, 5.3, 45.01], [4.67, 6.82, 43.99], [3.59, 5.3, 43.1], [1.26, 6.82, 42.52], [2.24, 5.3, 41.61], [3.19, 6.82, 40.68], [0.8, 5.3, 40.19], [4.64, 6.82, 39.25], [3.72, 5.3, 38.3], [1.32, 6.82, 37.86], [2.25, 5.3, 36.92], [3.17, 6.82, 35.97], [0.78, 5.3, 35.54], [4.64, 6.82, 34.58], [3.72, 5.3, 33.63], [1.32, 6.82, 33.19], [2.25, 5.3, 32.25], [3.24, 6.81, 31.36], [0.86, 5.3, 30.79], [4.64, 6.83, 29.94], [3.6, 5.28, 29.08], [1.14, 6.92, 28.39], [2.17, 5.38, 27.69], [3.11, 6.72, 26.72], [0.47, 8.34, 45.01], [4.67, 9.86, 43.99], [3.59, 8.34, 43.1], [1.26, 9.86, 42.52], [2.24, 8.34, 41.61], [3.19, 9.86, 40.68], [0.8, 8.34, 40.19], [4.64, 9.86, 39.25], [3.72, 8.34, 38.3], [1.32, 9.86, 37.86], [2.25, 8.34, 36.92], [3.17, 9.86, 35.97], [0.78, 8.34, 35.54], [4.64, 9.86, 34.58], [3.72, 8.34, 33.63], [1.32, 9.86, 33.19], [2.25, 8.34, 32.25], [3.24, 9.87, 31.33], [0.85, 8.38, 30.81], [4.64, 9.88, 29.83], [3.57, 8.32, 29.14], [1.28, 9.8, 28.31], [2.45, 8.35, 27.49], [3.6, 9.79, 26.88], [0.47, 11.38, 45.01], [4.67, 12.9, 43.99], [3.59, 11.38, 43.1], [1.26, 12.9, 42.52], [2.24, 11.38, 41.61], [3.19, 12.9, 40.68], [0.8, 11.38, 40.19], [4.64, 12.9, 39.25], [3.72, 11.38, 38.3], [1.32, 12.9, 37.86], [2.25, 11.38, 36.92], [3.17, 12.9, 35.97], [0.78, 11.38, 35.54], [4.64, 12.9, 34.58], [3.72, 11.38, 33.63], [1.32, 12.9, 33.19], [2.25, 11.38, 32.25], [3.25, 12.9, 31.34], [0.87, 11.37, 30.77], [4.65, 12.9, 29.88], [3.6, 11.43, 28.98], [1.16, 12.88, 28.31], [2.32, 11.29, 27.4], [2.87, 13.01, 26.51]], "largest_force_eV_per_A": 0.226}, "notes_on_the_results": {"known_limit": "An outer plane is only partly filled on TeO₂(100) (which keeps Te of a plane of Te₂). Such a face's bare levels may be far from a real surface's, and so may the line-up where the crystals hardly bond. The comparison with measurements didn't count these among its partly filled polar planes. The crystals have begun to react or mix, which the values include, where atoms have lost at least half of their shortest bonds to their own crystal and are bonded to the other: 1 O of TeO₂ (from Te to Co).", "warnings": ["CoF₂'s d shells can be filled in several ways of nearly equal energy, and no lower one was sought, in the bulk or in a slab. Its gap and the work are less sure for that.", "Relaxation hadn't settled in the joined cell (0.23 eV/Å)."]}, "run_times": ["structure search with the learned potential PET-MAD and D3 (216 atoms): 600 s on 16 vCPUs (Intel Xeon).", "r²SCAN+rVV10 potentials and edges of a bulk crystal in our DFT code, 2 runs (6 to 12 atoms): 5 to 6 s each on 16 vCPUs (AMD EPYC).", "HSE06 band edges of a bulk crystal in our DFT code, 2 runs (6 to 12 atoms): 8 to 10 s each on 16 vCPUs (AMD EPYC).", "r²SCAN+rVV10 relaxation of a slab in our DFT code, 3 runs (216 atoms): 3,629 to 4,094 s each on 60 vCPUs (AMD EPYC).", "r²SCAN+rVV10 single point of a slab in our DFT code (216 atoms): 704 s on 60 vCPUs (AMD EPYC).", "r²SCAN+rVV10 relaxation of a slab in our DFT code, 2 runs (96 to 120 atoms): 106 to 530 s each on 16 vCPUs (AMD EPYC).", "r²SCAN+rVV10 single point of a slab in our DFT code, 2 runs (96 to 120 atoms): 93 to 816 s each on 16 vCPUs (AMD EPYC, Intel Xeon)."]}